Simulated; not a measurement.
{"formula": "Ca7Ni4Ge13", "space_group": "P4/m", "property": "plasma frequency and Fermi velocity", "method": {"name": "r²SCAN", "program": "The DFT code and BoltzTraP2 26.3.1", "known_error": "In our tests on 28 metals, its plasma frequencies missed the measured ones by 13% in the median and were mostly too high, most of all in the magnets Fe and FeSn, at 1.7 and 2.6 times the measured."}, "notes": ["BoltzTraP2 interpolated the bands from 462 irreducible k-points. The sums over the Fermi surface are at 300 K, without spin–orbit coupling. The plasma frequency is Drude's, unscreened. All electrons are taken to have one mean free path λ, which isn't calculated. Correlations that make electrons heavier are left out."], "values": {"plasma_frequency_eV": 2.49, "rms_fermi_velocity_1e5_m_per_s": 3.32, "resistivity_times_mean_free_path_1e-16_ohm_m2": 27.9, "lowest_plasma_frequency_eV": 1.9, "highest_plasma_frequency_eV": 3.39, "resistivity_times_mean_free_path_along_best_axis_1e-16_ohm_m2": 15.3, "resistivity_times_mean_free_path_along_worst_axis_1e-16_ohm_m2": 47.7}, "structure": {"cell": {"a": 10.315, "c": 4.301}, "sites": [["Ca", "1a", 0, 0, 0], ["Ca", "2f", 0, 0.5, 0.5], ["Ca", "4k", 0.334, 0.334, 0.5], ["Ni", "4j", 0.1147, 0.2778, 0], ["Ge", "1c", 0.5, 0.5, 0], ["Ge", "4j", 0.116, 0.7134, 0], ["Ge", "4j", 0.2124, 0.4901, 0], ["Ge", "4k", 0.0692, 0.19, 0.5]], "relaxed_in": "r²SCAN", "starting_structure": "a guess, made by putting other elements into another crystal's structure, and relaxing or resizing it with learned potentials"}, "ground_state": {"method": "r²SCAN", "program": "dft", "energy_above_hull_meV_per_atom": 54, "magnetic_order": "none"}, "notes_on_the_results": {"notes": ["The plasma frequency is 1.90 eV in the ab plane and 3.39 along c, with a root mean square of 2.49. On their own k-mesh, these sums have 0.41 states per eV and atom at the Fermi level.", "The resistivity times λ is 47.7 × 10⁻¹⁶ Ω m² in the ab plane and 15.3 along c, with a harmonic mean of 27.9."]}, "run_times": {"this_property": ["r²SCAN single point with band energies, 7 runs (24 atoms, 108 k-points): from 28 s (bands at 36 k-points) to 2.6 min (bands at 320 k-points) on 16 vCPUs, summing to 10 min.", "BoltzTraP2, band interpolation and Boltzmann transport, 4 runs (24 atoms): from 3 s (10 bands, 36 irreducible k-points) to 4 s (11 bands, 182 irreducible k-points) on 4 vCPUs (AMD EPYC), summing to 13 s.", "Together these used 2.7 vCPU-hours."]}}